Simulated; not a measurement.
{"property": "nucleation of a metal on a surface: a small cluster, flat against heaped", "metal": "Pt", "atoms": 2, "substrate": "bare rutile TiO₂(110)", "series": ["Pt clusters on bare rutile TiO₂(110), by the number of atoms", "Clusters of 2 atoms on bare rutile TiO₂(110), by the metal", "Clusters of 2 Pt atoms, by the substrate"], "slab": "The slab was cut from the bulk crystal, with 3 trilayers, of which the lowest is held. Its back has split water, which stands in for the crystal below. Its cell has 126 atoms. Binding on this face swings with the number of layers. The slab's highest filled level lies in its lower half, about 0.3 eV inside the upper half's gap.", "method": "Plane-wave PAW DFT, with a dipole correction, a 2×2 k-mesh and 0.03 eV of Gaussian smearing, from which the energies are extrapolated to none. r²SCAN+rVV10 (cutoff 570 eV) chose the structures. PBEsol (510 eV) and rev-vdW-DF2 (510 eV) relaxed those again wherever they give a value, with no wider search. All are on r²SCAN+rVV10's lattice. HSE06+D3(BJ) (510 eV) gives single points on r²SCAN+rVV10's structures. In the DFT code each final energy had a search for lower electronic states with collinear spins, which doesn't try every magnetic order. There is no spin–orbit, zero-point or thermal term, and no vibrations were calculated. The free atom is in each method's lowest state, which needn't be the real atom's.", "search": "The learned potentials PET-MAD-S v1.6.0 and PET-OMat-S v1.0.0 (with D3) and a third one relaxed 350 random, grown and altered starts, and any that split or came within 4.3 Å of its periodic image was dropped. r²SCAN+rVV10 at 450 eV on a 1×1 k-mesh shifted off Γ began to relax 16 of their low structures, and went on with 7, of which 3 had the full settings. A potential also chose some of the relaxations' steps, but every structure here ends on DFT's own forces (at most 0.06 eV/Å, or 0.08 in the other relaxed methods).", "definitions": "A cluster is heaped if an atom sits on top of others, or stands over 1.2 Å above one and clearly further from the slab, so an upright one counts. Any other is called flat, and can be tilted, puckered or even three-dimensional. Either may be a saddle. One under which a bond of the slab has parted counts apart, as reacted. Reactions, alloying and defects weren't searched for. But for their difference, the energies are of the lower of flat and heaped, and a positive binding is a gain.", "known_errors": "This method missed our own marks against measurements. In r²SCAN+rVV10, dimers' binding on metals had a median error of 47% (0.09 eV; always guessing the measured median gives 34%), too strong in 6 of 14, with the right sign in 10 of 11 changes over 0.1 eV. Lone atoms' binding, nearly all on metals, had a median error of 26% (0.53 eV; always guessing the measured median gives 15%), too strong in 21 of 26, with the right sign in 48 of 62 changes over 0.1 eV. Whether the flat cluster of six is the lower gave the observed wetting in 50 of 59 pairs, and wrongly said 'wets' in 9 and 'does not wet' in 0, while guessing that metals alone are wetted gets 50. No nitride, silica or passivated face was among these. A search of twice the effort from another seed, on 25 random pairs of this sort, ended over 0.1 eV lower for 8 of 129 structures and as much higher for 1 (by at most 1.2 eV, or 11% of that one's binding against free atoms). It found 6 forms that the first hadn't, and missed 3. With a denser mesh (and a metal one layer thicker) or a wider sheet, the binding per atom of 12 clusters of four against free atoms moved by at most 0.09 eV (2%). Heaped less flat moved by at most 0.11 eV (10% of its mean size), but for one case whose new search missed the lowest heap, by 2.0 eV.", "doubts": ["Some of these results are doubtful; see the notes after them."], "energies_eV": {"heaped less flat, for the whole cluster (positive if flat is lower)": {"r²SCAN+rVV10": 1.4, "PBEsol": 1.03, "rev-vdW-DF2": 0.93, "HSE06+D3(BJ)": 1.28}, "binding per atom, against lone adatoms": {"r²SCAN+rVV10": 0.86, "PBEsol": 0.84, "rev-vdW-DF2": 0.65, "HSE06+D3(BJ)": 0.78}, "binding of the last atom, against a lone adatom": {"r²SCAN+rVV10": 1.73, "PBEsol": 1.69, "rev-vdW-DF2": 1.31, "HSE06+D3(BJ)": 1.55}, "energy per atom over the bulk metal": {"r²SCAN+rVV10": 2.67, "PBEsol": 2.86, "rev-vdW-DF2": 2.72}, "binding per atom, against free atoms": {"r²SCAN+rVV10": 3.44, "PBEsol": 3.55, "rev-vdW-DF2": 3.18, "HSE06+D3(BJ)": 3.05}}, "agreement_on_the_sign": {"heaped less flat, for the whole cluster (positive if flat is lower)": "all 4 methods agree", "binding per atom, against lone adatoms": "all 4 methods agree"}, "changes_of_form": ["Of the heaped structures that r²SCAN+rVV10 followed, 6 became flat. So the one that is given may be barely stable, or a saddle."], "structures_in_r²SCAN+rVV10": {"surface_cell_ang": [[10.97, 0.0], [3.31, 10.46]], "flat": {"shape": "a line", "raised_atoms": 0, "distances_between_neighbours_ang": [2.52], "each_atom's_nearest_in_the_slab_ang": ["O 2.20, O 2.27, Ti 2.49", "O 2.21, O 2.26, Ti 2.49"], "heights_over_the_clean_slab's_highest_atom_but_H_ang": [0.72, 0.72], "largest_move_of_a_slab_atom_but_H_ang": 0.28, "bader_charge_e": 0.16, "atoms'_Hirshfeld_moments_muB": [0.8, 0.8], "moment_of_the_cell_muB": 2.0, "highest_filled_and_lowest_empty_level_on_the_mesh_from_the_vacuum_eV": [-6.27, -5.01], "binding_within_the_cluster_lifted_off_and_frozen_eV": 3.28, "binding_of_that_frozen_cluster_to_the_slab_eV": 3.59, "distance_to_its_periodic_image_ang": 8.8, "atoms_from_its_middle_ang": ["Pt -1.14 0.54 0.00", "Pt 1.14 -0.54 0.00"], "nearest_slab_atoms_ang": ["O -0.70 1.08 -2.09", "O 0.70 -1.08 -2.10", "O 2.99 -1.62 -0.72", "O -2.99 1.62 -0.72", "Ti 1.26 0.91 -2.02", "Ti -1.26 -0.90 -2.02", "Ti 1.91 -2.68 -1.88", "Ti -1.90 2.68 -1.88", "O 0.72 -3.48 -0.75", "O -0.73 3.48 -0.75", "O -3.18 -0.79 -1.94", "O 3.18 0.79 -1.95"]}, "heaped": {"shape": "a line", "raised_atoms": 1, "distances_between_neighbours_ang": [2.37], "each_atom's_nearest_in_the_slab_ang": ["O 4.31", "O 2.15, O 2.38"], "heights_over_the_clean_slab's_highest_atom_but_H_ang": [3.04, 0.74], "largest_move_of_a_slab_atom_but_H_ang": 0.09, "bader_charge_e": 0.08, "atoms'_Hirshfeld_moments_muB": [1.3, 0.6], "moment_of_the_cell_muB": 2.0, "highest_filled_and_lowest_empty_level_on_the_mesh_from_the_vacuum_eV": [-6.02, -5.32], "binding_within_the_cluster_lifted_off_and_frozen_eV": 3.65, "binding_of_that_frozen_cluster_to_the_slab_eV": 1.82, "distance_to_its_periodic_image_ang": 10.9, "atoms_from_its_middle_ang": ["Pt 0.16 -0.21 1.15", "Pt -0.16 0.21 -1.15"], "nearest_slab_atoms_ang": ["O -0.78 1.05 -3.03", "O 0.68 -0.93 -3.06", "Ti 1.21 0.96 -3.29", "Ti -1.29 -0.87 -3.29"]}}, "states_in_HSE06+D3(BJ)": {"flat": {"moment_of_the_cell_muB": 2.0, "highest_filled_and_lowest_empty_level_on_the_mesh_from_the_vacuum_eV": [-6.49, -4.55]}, "heaped": {"moment_of_the_cell_muB": 2.0, "highest_filled_and_lowest_empty_level_on_the_mesh_from_the_vacuum_eV": [-6.55, -4.46]}, "clean slab": {"band_edges_from_the_vacuum_on_a_2x2_mesh_through_Gamma_eV": [-8.27, -4.88]}, "D3's_part_of_heaped_less_flat_which_can_jump_with_coordination_eV": 0.38}, "lone_adatom": {"binding_against_the_free_atom_eV": {"r²SCAN+rVV10": 2.57, "PBEsol": 2.71, "rev-vdW-DF2": 2.53, "HSE06+D3(BJ)": 2.28}, "in_r²SCAN+rVV10": {"each_atom's_nearest_in_the_slab_ang": ["O 1.94"], "heights_over_the_clean_slab's_highest_atom_but_H_ang": [0.98], "largest_move_of_a_slab_atom_but_H_ang": 0.32, "bader_charge_e": 0.1, "atoms'_Hirshfeld_moments_muB": [0.0], "moment_of_the_cell_muB": 0.0, "highest_filled_and_lowest_empty_level_on_the_mesh_from_the_vacuum_eV": [-6.34, -4.78]}}, "free_atom's_unpaired_electrons": {"r²SCAN+rVV10": 2.0, "PBEsol": 2.0, "rev-vdW-DF2": 2.0, "HSE06+D3(BJ)": 2.0}, "bulk_metal_cohesive_energy_eV": {"r²SCAN+rVV10": 6.11, "PBEsol": 6.41, "rev-vdW-DF2": 5.9}, "clean_slab_in_r²SCAN+rVV10": {"band_edges_from_the_vacuum_on_a_2x2_mesh_through_Gamma_eV": [-7.53, -5.3]}, "notes_on_the_results": {"doubts": ["The program questioned the state or energy of the free atom in PBEsol (fractionally_occupied_shell) and the free atom in rev-vdW-DF2 (fractionally_occupied_shell)."]}, "run_times": ["relaxations with a learned potential, and not DFT, 6 runs (127 to 128 atoms): 1 to 17 s each on one shared H100.", "search for a cluster's structures on the learned potential PET-MAD-S v1.6.0, 2 runs (127 to 128 atoms): 501 to 660 s each on 8 vCPUs (AMD EPYC).", "search for a cluster's structures on the learned potential PET-OMat-S v1.0.0, 2 runs (127 to 128 atoms): 164 to 587 s each on 8 vCPUs (AMD EPYC, Intel Xeon).", "r²SCAN+rVV10 points of a first look at a cluster, in the DFT code, 7 runs (127 to 128 atoms): 237 to 600 s each on 8 vCPUs (AMD EPYC, AMD EPYC 9755, Intel Xeon).", "r²SCAN+rVV10 points of a first look at a cluster (first steps chosen on PET-MAD-S v1.6.0, corrected to them), in the DFT code, 10 runs (127 to 128 atoms): 156 to 605 s each on 8 vCPUs (AMD EPYC, AMD EPYC 9755, Intel Xeon).", "r²SCAN+rVV10 points of a first look at a cluster (first steps chosen on PET-OMat-S v1.0.0, corrected to them), in the DFT code, 8 runs (127 to 128 atoms): 268 to 1,097 s each on 8 vCPUs (AMD EPYC 9755, Intel Xeon).", "r²SCAN+rVV10 points that relax a cluster (first steps chosen on PET-MAD-S v1.6.0, corrected to them), in the DFT code, 8 runs (127 to 128 atoms): 58 to 1,076 s each on 8 vCPUs (AMD EPYC, AMD EPYC 9755, Intel Xeon).", "r²SCAN+rVV10 points that relax a cluster (first steps chosen on PET-OMat-S v1.0.0, corrected to them), in the DFT code, 2 runs (127 to 128 atoms): 173 to 795 s each on 8 vCPUs (Intel Xeon).", "r²SCAN+rVV10 points that relax a cluster, in the DFT code (128 atoms): 342 s on 8 vCPUs (Intel Xeon).", "r²SCAN+rVV10 points that relax a cluster, with the search for lower states (first steps chosen on PET-OMat-S v1.0.0, corrected to them), in the DFT code (128 atoms): 849 s on 16 vCPUs (Intel Xeon).", "r²SCAN+rVV10 points that relax a cluster, with the search for lower states (first steps chosen on PET-MAD-S v1.6.0, corrected to them), in the DFT code, 2 runs (127 to 128 atoms): 771 to 1,165 s each on 16 vCPUs (AMD EPYC, Intel Xeon).", "r²SCAN+rVV10 points that relax a cluster, with the search for lower states, in the DFT code (128 atoms): 2,551 s on 16 vCPUs (AMD EPYC).", "PBEsol points that relax a cluster, with the search for lower states (first steps chosen on PET-OMat-S v1.0.0, corrected to them), in the DFT code (128 atoms): 366 s on 16 vCPUs (Intel Xeon).", "rev-vdW-DF2 points that relax a cluster, with the search for lower states (first steps chosen on PET-OMat-S v1.0.0, corrected to them), in the DFT code (128 atoms): 476 s on 16 vCPUs (Intel Xeon).", "HSE06+D3(BJ) single point of a cluster on its slab, with the search for lower states, in the DFT code (128 atoms): 1,530 s on 32 vCPUs (AMD EPYC).", "r²SCAN+rVV10 single points of a cluster lifted off its slab, with the search for lower states, in the DFT code, 2 runs (2 atoms): 96 to 212 s each on 8 vCPUs (AMD EPYC, Intel Xeon).", "PBEsol points that relax a cluster, with the search for lower states, in the DFT code (128 atoms): 561 s on 16 vCPUs (AMD EPYC).", "rev-vdW-DF2 points that relax a cluster, with the search for lower states, in the DFT code (128 atoms): 1,093 s on 16 vCPUs (Intel Xeon).", "HSE06+D3(BJ) single point, with no result as it ran out of memory: 3,976 s on 32 vCPUs (AMD EPYC).", "HSE06+D3(BJ) single point of a cluster on its slab, with the search for lower states, in the DFT code, 2 runs (127 to 128 atoms): 86 to 167 s each on one H100.", "r²SCAN+rVV10 relaxation of a clean slab (126 atoms): 274 s on 16 vCPUs (AMD EPYC).", "test of whether clusters break a slab's bonds, on the learned potential PET-MAD-S v1.6.0 (130 atoms): 356 s on 4 vCPUs (Intel Xeon).", "test of whether clusters break a slab's bonds, on the learned potential PET-OMat-S v1.0.0 (130 atoms): 356 s on 4 vCPUs (AMD EPYC).", "drawing of a cluster's random starts, 14 runs (127 to 132 atoms): 2 to 5 s each on 4 vCPUs (AMD EPYC, Intel Xeon).", "PBEsol relaxation of a clean slab, 2 runs (126 atoms): 44 to 120 s each on 16 vCPUs (AMD EPYC).", "PBEsol points that relax a cluster, with the search for lower states (first steps chosen on PET-MAD-S v1.6.0, corrected to them), in the DFT code (127 atoms): 233 s on 16 vCPUs (AMD EPYC).", "rev-vdW-DF2 relaxation of a clean slab, 2 runs (126 atoms): 45 to 141 s each on 16 vCPUs (AMD EPYC).", "rev-vdW-DF2 points that relax a cluster, with the search for lower states (first steps chosen on PET-MAD-S v1.6.0, corrected to them), in the DFT code (127 atoms): 387 s on 16 vCPUs (Intel Xeon).", "r²SCAN+rVV10 single point of a clean slab, with the search for lower states, in the DFT code (126 atoms): 204 s on 16 vCPUs (AMD EPYC).", "r²SCAN+rVV10 states of a free atom in the DFT code (1 atoms): 323 s on 8 vCPUs (AMD EPYC).", "r²SCAN+rVV10 relaxation of a bulk metal in the DFT code (1 atoms): 10 s on 8 vCPUs (AMD EPYC).", "r²SCAN+rVV10 single point of a clean slab, for its band edges, in the DFT code (126 atoms): 11 s on one H200.", "PBEsol single point of a clean slab, with the search for lower states, in the DFT code (126 atoms): 107 s on 16 vCPUs (AMD EPYC).", "PBEsol states of a free atom in the DFT code (1 atoms): 22 s on 8 vCPUs (AMD EPYC).", "PBEsol relaxation of a bulk metal in the DFT code (1 atoms): 7 s on 8 vCPUs (AMD EPYC).", "rev-vdW-DF2 single point of a clean slab, with the search for lower states, in the DFT code (126 atoms): 108 s on 16 vCPUs (AMD EPYC).", "rev-vdW-DF2 states of a free atom in the DFT code (1 atoms): 52 s on 8 vCPUs (AMD EPYC).", "rev-vdW-DF2 relaxation of a bulk metal in the DFT code (1 atoms): 14 s on 8 vCPUs (AMD EPYC).", "HSE06+D3(BJ) single point of a clean slab, with the search for lower states, in the DFT code (126 atoms): 60 s on one H200.", "HSE06+D3(BJ) states of a free atom in the DFT code (1 atoms): 70 s on 8 vCPUs (AMD EPYC).", "HSE06+D3(BJ) single point of a clean slab, for its band edges, in the DFT code (126 atoms): 9 s on one H200."]}